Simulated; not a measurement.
{"formula": "Ta2VRu5", "space_group": "Pbam", "property": "Bader charges", "method": {"name": "r²SCAN, with Bader's analysis of the density", "program": "our DFT code", "known_error": "In our tests on over 100 crystals, our DFT code's and VASP's mean charges of an element differed by 0.01 e in the median, and by about 0.3 e at most, in perchlorates, where our DFT code's match a calculation with all the electrons."}, "notes": ["Sites are numbered by element in the order of the structure's list, and are given only where an element's atoms differ by 0.05 e or more.", "A Bader charge is not an oxidation state: in a salt it's usually smaller, and in an alloy it also counts how the atoms share the space.", "Our own script averages the atoms' charges, and gives any maximum of the density on a bond between two like atoms of a non-metal or metalloid to those atoms.", "Electrons between the atoms, as in an electride, count as an atom's unless the density has a maximum there.", "The values leave out spin–orbit coupling."], "structure": {"cell": {"a": 5.341, "b": 10.339, "c": 4.228}, "sites": [["Ta", "4g", 0.1522, 0.3589, 0], ["V", "2b", 0, 0, 0.5], ["Ru", "2d", 0, 0.5, 0.5], ["Ru", "4g", 0.1701, 0.1055, 0], ["Ru", "4h", 0.1208, 0.7683, 0.5]], "relaxed_in": "r²SCAN", "starting_structure": "a guess, made by putting other elements into another crystal's structure, and relaxing or resizing it with learned potentials"}, "values": {"mean_charges_e": {"Ta": 1.4, "V": 1.17, "Ru": -0.79}, "charges_of_unlike_sites_e": {"Ru1": -0.81, "Ru2": -0.9, "Ru3": -0.67}, "mean_basin_volumes_Å3": {"Ta": 12.4, "V": 9.1, "Ru": 16.6}}, "ground_state": {"method": "r²SCAN", "program": "our DFT code", "energy_above_hull_meV_per_atom": 0, "magnetic_order": "none"}, "run_times": {"this_property": ["Our DFT code, r²SCAN single point with Bader charges (16 atoms, 378 k-points): 23 s on 16 vCPUs (AMD EPYC)."]}}